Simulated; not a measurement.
{"material": "P6₃/mmc Pr(0001) on P-4m2 CdZnTe₂(100) [zincblende (110)]", "family": "metals on semiconductors and insulators", "design": {"substrate": "CdZnTe2", "film": "Pr", "fit": 1}, "method": "One abrupt interface between two stoichiometric slabs in vacuum, at 0 K, with the film strained to the substrate. Indices are on the axes of each space group's standard setting. Each crystal was relaxed beforehand in r²SCAN+rVV10 in VASP. The learned potential PET-MAD ranked its faces and endings, and with D3 chose the arrangement, and but for magnetic metals and some other magnets set the film's thinning and inner displacements and each slab's far face, which DFT holds as they are. r²SCAN+rVV10 in our DFT code (PAW, 480 eV, dipole correction) relaxed up to 6 Å on each side of the interface, and the same atoms of each slab alone, for up to three pairs of endings. The values are those of the pair with the highest work of separation less the cost of its two cuts, which is the potential's less what the bare slabs gain in DFT. Band edges are those of the unstrained bulk crystals in HSE06, plus any spin–orbit shift from r²SCAN in VASP, lined up by the atoms' potentials in each slab's middle, and followed to the interface along any field there.", "check_against_measurements": {"summary": "The barriers were compared with published measurements on 249 pairs, whatever face was measured and with a pair's two barriers related by its measured gap, and were 0.45 eV off for electrons and 0.53 for holes (root mean square), with the largest misses on wide gaps. Their differences between two substrates under one metal beat predicting none, though for electrons only narrowly without the gaps of over 5 eV, but those between two metals on one substrate didn't: they were 0.44 eV off against 0.38, though 70% of those measured at 0.2 eV or more had the right sign. The works were compared with those of 62 pairs, mostly from liquid drops on ceramics or glass and then raised by 28% (the median by which the solid metals' calculated surface energies exceed their liquids' measured surface tensions), and were 0.76 J/m² too high on average, most of all on nitrides, SiC and diamond, and their differences were worse than predicting none (1.04 against 0.54 J/m²). The dipole is unchecked. Where two metals' barriers were calculated to differ by 0.65 eV or more, the measured difference was typically a third of that, so a ranking of metals is the calculation's, and may not hold in real contacts. The 25 electron barriers that were calculated at 0.6 eV or less, with 1.5 eV or more for holes, were 0.5 eV too low on average. About a fifth of the library was added after this comparison: most of its magnets, ordered alloys and semimetals, every crystal of over 24 atoms, and those with Pr, Nd or a noble gas. Eleven electron barriers with those metals, seven of them Cr's, were then 0.77 eV off, or 0.43 without Cr on BN, which was 2.2 eV too low. Three more were stopped unfinished.", "properties": {"electron barrier": {"bar": "missed, with an error in a change of substrate of 0.63 eV, against a bar of 0.40 and 1.31 for predicting no change", "least_change_taken_as_resolved": "0.65 eV"}, "hole barrier": {"bar": "missed, with an error in a change of substrate of 0.80 eV, against a bar of 0.40 and 1.71 for predicting no change", "least_change_taken_as_resolved": "0.8 eV"}}, "failed": {"a barrier's change between two metals on one substrate": "an error of 0.44 eV, against a bar of 0.40 and 0.38 for predicting no change", "work of separation": "an error in a change of 1.04 J/m², against a bar of 0.45 and 0.54 for predicting no change"}}, "known_limit": "Against measurements of liquid metals on crystals with a gap, this method's works of separation did worse than predicting no change. They are those of ideal, clean faces, and can be many times the measured ones, above all on diamond, SiC and nitrides.", "warnings": ["Under this face, CdZnTe₂'s ordered cell has planes with unlike shares of Cd and Zn, where a random alloy's are alike. So its bare levels and the values belong to this ordering and ending, and needn't be the alloy's.", "The 4f electrons of Pr are held in the core, as for a trivalent atom, by pslibrary's PAW files with an added f projector that was set by agreement with VASP.", "CdZnTe₂ is a small ordered cell, which stands for a crystal whose mixed atoms are usually disordered. Its gap and band edges may differ from a random one's by a few tenths of an eV.", "Nothing tests how far the two crystals would react in time, or whether this interface could be grown. Other faces, endings or oxygen contents can give very different values."], "caution": "Some of these results are doubtful; see the notes after them.", "substrate": {"formula": "CdZnTe2", "space_group": "P-4m2", "lattice_lengths_A": [4.431, 4.431, 6.381], "face": "(100)", "cells_in_the_ending": 1, "outer_planes_before_relaxing": "CdTe, ZnTe at 2.2 Å", "on_the_relaxed_bare_face": "each element's outermost atom lies at a depth of 0.0 Å for Te, 0.7 Å for Cd and 2.3 Å for Zn", "hse06_gap_eV": 1.53, "r2scan_rvv10_gap_without_spin_orbit_coupling_eV": 1.36, "spin_orbit_coupling_included": true, "bare_ionisation_energy_eV": 5.32, "bare_electron_affinity_eV": 3.79}, "film": {"formula": "Pr", "space_group": "P6_3/mmc", "lattice_lengths_A": [3.727, 3.727, 11.948], "face": "(0001)", "cells_in_the_ending": 1, "outer_planes_before_relaxing": "Pr, Pr at 3.0 Å", "note": "The lattice lengths are the unstrained crystal's, and the bare levels the strained film's.", "bare_work_function_eV": 3.37}, "fit": "12 cells of Pr(0001) on 5 of CdZnTe₂(100), with [1-210] along [02-1], in 141.3 Å² and 148 atoms; the film is strained by +0.5% and −2.6% in the plane and +1.3% along its normal", "values": {"electron_barrier_eV": 0.33, "hole_barrier_eV": 1.2, "work_of_separation_J_per_m2": 1.58, "shortest_distance_across_A": 3.05, "interface_dipole_eV": -0.75}, "standard_errors": {"work_of_separation_J_per_m2": 0.01, "electron_barrier_eV": 0.08, "hole_barrier_eV": 0.08, "interface_dipole_eV": 0.03, "shortest_distance_across_A": 0.09}, "definitions": {"electron_barrier_eV": "The substrate's conduction edge less the Fermi level.", "hole_barrier_eV": "The Fermi level less the substrate's valence edge.", "work_of_separation_J_per_m2": "The energy to part the interface into two relaxed slabs, with the film still strained.", "shortest_distance_across_A": "The shortest distance between an atom of the substrate and one of the film.", "interface_dipole_eV": "How far joining raises the film's levels against the substrate's, from where a common vacuum level puts them.", "standard_errors": "Rough allowances for tied endings, a field in a slab, charge in r²SCAN's bands or a semimetal's gap on the k-mesh. They aren't statistical, and leave out the method's own error."}, "search": ["the learned potential PET-MAD, with D3's dispersion, relaxed 32 placings of 2 pairs of endings, and has a work of separation of 1.63 J/m² for this one", "CdZnTe₂ ends, before relaxing and in one cell of its face, in CdTe, ZnTe at 2.2 Å", "Pr ends, before relaxing and in one cell of its face, in Pr, Pr at 3.0 Å", "CdZnTe₂'s indices are on its ordered cell's axes, and its (100) is the (110) face of its parent zincblende", "the potential has no spin, and was given La in place of Pr"], "other_endings": ["in the same DFT with CdZnTe₂ ending in ZnTe, CdTe at 2.2 Å, which ranks 0.02 J/m² behind: electron barrier 0.17 eV, hole barrier 1.36 eV, dipole −0.69 eV and work of separation 1.57 J/m², with a bare ionisation energy of 5.42 eV for CdZnTe₂ and Pr–Zn nearest across (its joined cell's furthest atom, of Te, moved 1.43 Å; less sure, for charge in r²SCAN's own bands, a rearranged joined cell, a rearranged bare slab and a slab that may have changed form)", "another pair of endings ties with the first, in this ranking or in the potential's alone, so its values could have come first"], "bonding": "shortest distance across 3.05 Å (Pr–Cd, the film's atom first); contacts within 1.17 times their covalent radii and 0.7 Å of both atoms' shortest: Pr–Cd 14.1 per nm² at 3.05–3.73 Å, Pr–Te 14.9 per nm² at 3.06–3.68 Å", "structure": {"cell_A": [[-8.861, 6.381, 0.0], [-4.431, -12.761, 0.0], [0.0, 0.0, 44.8]], "symbols": "Zn Te Cd Te Zn Te Cd Te Zn Te Cd Te Zn Te Cd Te Zn Te Cd Te Zn Te Cd Te Zn Te Cd Te Zn Te Cd Te Zn Te Cd Te Zn Te Cd Te Zn Te Cd Te Zn Te Cd Te Zn Te Cd Te Zn Te Cd Te Zn Te Cd Te Zn Te Cd Te Zn Te Cd Te Zn Te Cd Te Zn Te Cd Te Zn Te Cd Te Zn Te Cd Te Zn Te Cd Te Zn Te Cd Te Zn Te Cd Te Zn Te Cd Te Pr Pr Pr Pr Pr Pr Pr Pr Pr Pr Pr Pr Pr Pr Pr Pr Pr Pr Pr Pr Pr Pr Pr Pr Pr Pr Pr Pr Pr Pr Pr Pr Pr Pr Pr Pr Pr Pr Pr Pr Pr Pr Pr Pr Pr Pr Pr Pr", "substrate_atoms": 100, "positions_from_the_learned_potential_A": [[-6.65, -3.6, 7.57], [-8.86, -4.74, 6.78], [-8.86, -6.29, 9.12], [-6.65, -1.66, 9.29], [-6.65, -3.19, 11.45], [-8.86, -4.65, 11.45], [-8.86, -6.38, 13.66], [-6.65, -1.73, 13.66], [-6.65, -3.19, 15.88], [-8.86, -4.65, 15.88], [-8.86, -6.38, 18.09], [-6.65, -1.73, 18.09], [-6.65, -3.19, 20.31], [-8.86, -4.65, 20.31], [-8.86, -6.34, 22.54], [-6.65, -1.74, 22.5], [-6.64, -3.19, 24.68], [-8.88, -4.63, 24.8], [-9.34, -5.75, 27.42], [-6.16, -1.36, 26.61], [-6.65, 2.78, 7.57], [-8.86, 1.64, 6.78], [-8.86, 0.09, 9.12], [-6.65, 4.72, 9.29], [-6.65, 3.19, 11.45], [-8.86, 1.73, 11.45], [-8.86, 0.0, 13.66], [-6.65, 4.65, 13.66], [-6.65, 3.19, 15.88], [-8.86, 1.73, 15.88], [-8.86, 0.0, 18.09], [-6.65, 4.65, 18.09], [-6.65, 3.19, 20.31], [-8.86, 1.73, 20.31], [-8.84, -0.01, 22.49], [-6.66, 4.69, 22.54], [-6.64, 3.13, 24.63], [-8.84, 1.61, 24.8], [-10.31, 1.0, 27.23], [-6.87, 4.15, 27.1], [-2.22, -3.6, 7.57], [-4.43, -4.74, 6.78], [-4.43, -6.29, 9.12], [-2.22, -1.66, 9.29], [-2.22, -3.19, 11.45], [-4.43, -4.65, 11.45], [-4.43, -6.38, 13.66], [-2.22, -1.73, 13.66], [-2.22, -3.19, 15.88], [-4.43, -4.65, 15.88], [-4.43, -6.38, 18.09], [-2.22, -1.73, 18.09], [-2.22, -3.19, 20.31], [-4.43, -4.65, 20.31], [-4.41, -6.31, 22.53], [-2.19, -1.74, 22.52], [-2.13, -3.16, 24.72], [-4.4, -4.65, 24.86], [-4.58, -6.52, 27.09], [-2.17, -1.55, 26.94], [-6.65, -9.98, 7.57], [-4.43, 1.64, 6.78], [-4.43, 0.09, 9.12], [-6.65, -8.04, 9.29], [-6.65, -9.57, 11.45], [-4.43, 1.73, 11.45], [-4.43, 0.0, 13.66], [-6.65, -8.11, 13.66], [-6.65, -9.57, 15.88], [-4.43, 1.73, 15.88], [-4.43, 0.0, 18.09], [-6.65, -8.11, 18.09], [-6.65, -9.57, 20.31], [-4.43, 1.73, 20.31], [-4.42, -0.05, 22.45], [-6.62, -8.02, 22.44], [-6.7, -9.52, 24.55], [-4.41, 1.71, 24.63], [-3.27, 1.21, 27.18], [-7.2, -7.88, 26.67], [-11.08, -3.6, 7.57], [-4.43, -11.12, 6.78], [-4.43, -12.67, 9.12], [-11.08, -1.66, 9.29], [-11.08, -3.19, 11.45], [-4.43, -11.03, 11.45], [0.0, 0.0, 13.66], [-11.08, -1.73, 13.66], [-11.08, -3.19, 15.88], [-4.43, -11.03, 15.88], [0.0, 0.0, 18.09], [-11.08, -1.73, 18.09], [-11.08, -3.19, 20.31], [-4.43, -11.03, 20.31], [-4.46, -12.72, 22.53], [-11.09, -1.67, 22.49], [-11.1, -3.25, 24.54], [-4.48, -11.03, 24.82], [-12.54, -5.87, 27.35], [-11.11, -2.12, 27.03], [-5.39, -6.45, 38.02], [-6.34, -4.49, 35.23], [-3.24, -4.51, 32.0], [-4.33, -3.64, 28.26], [-5.76, -10.17, 38.02], [-6.7, -8.21, 35.23], [-3.51, -8.69, 32.07], [-5.06, -9.46, 28.45], [-1.7, -1.13, 38.02], [-2.64, 0.83, 35.23], [-12.72, -5.98, 32.48], [-1.44, 0.61, 29.81], [-2.07, -4.85, 38.02], [-3.01, -2.89, 35.23], [-8.36, 2.98, 32.21], [-9.61, 3.45, 29.4], [-11.3, -2.19, 38.02], [-3.38, -6.61, 35.23], [-8.93, -0.48, 31.68], [-2.65, -6.59, 29.78], [-11.67, -5.91, 38.02], [-3.75, -10.34, 35.23], [-9.09, -4.29, 32.33], [-10.74, -3.99, 29.75], [-7.61, 3.13, 38.02], [-8.55, 5.08, 35.23], [-9.42, -7.94, 32.65], [-11.07, -7.2, 29.97], [-7.98, -0.6, 38.02], [-8.92, 1.36, 35.23], [-5.76, 1.25, 31.93], [-7.21, 1.18, 28.2], [-8.34, -4.32, 38.02], [-9.29, -2.36, 35.23], [-6.35, -2.81, 31.85], [-8.29, -2.58, 28.54], [-8.71, -8.04, 38.02], [-9.66, -6.08, 35.23], [-5.94, -6.54, 32.49], [-6.88, -6.1, 29.58], [-4.65, 1.0, 38.02], [-5.6, 2.96, 35.23], [-6.82, -10.18, 32.03], [-8.79, -9.37, 29.2], [-5.02, -2.72, 38.02], [-5.97, -0.76, 35.23], [-2.8, -1.36, 32.36], [-4.53, -0.78, 29.47]], "relaxed_positions_A": [[-6.65, -3.6, 7.57], [-8.86, -4.74, 6.78], [-8.86, -6.29, 9.12], [-6.65, -1.66, 9.29], [-6.65, -3.19, 11.45], [-8.86, -4.65, 11.45], [-8.86, -6.38, 13.66], [-6.65, -1.73, 13.66], [-6.65, -3.19, 15.88], [-8.86, -4.65, 15.88], [-8.86, -6.38, 18.09], [-6.65, -1.73, 18.09], [-6.65, -3.19, 20.31], [-8.86, -4.65, 20.31], [-8.9, -6.39, 22.53], [-6.64, -1.72, 22.48], [-6.66, -3.03, 24.78], [-8.78, -4.63, 24.7], [-9.05, -5.51, 27.42], [-6.29, -1.35, 26.85], [-6.65, 2.78, 7.57], [-8.86, 1.64, 6.78], [-8.86, 0.09, 9.12], [-6.65, 4.72, 9.29], [-6.65, 3.19, 11.45], [-8.86, 1.73, 11.45], [-8.86, 0.0, 13.66], [-6.65, 4.65, 13.66], [-6.65, 3.19, 15.88], [-8.86, 1.73, 15.88], [-8.86, 0.0, 18.09], [-6.65, 4.65, 18.09], [-6.65, 3.19, 20.31], [-8.86, 1.73, 20.31], [-8.89, -0.07, 22.44], [-6.67, 4.61, 22.62], [-6.7, 2.98, 24.74], [-8.94, 1.54, 24.7], [-10.12, 0.91, 27.24], [-6.88, 3.56, 27.32], [-2.22, -3.6, 7.57], [-4.43, -4.74, 6.78], [-4.43, -6.29, 9.12], [-2.22, -1.66, 9.29], [-2.22, -3.19, 11.45], [-4.43, -4.65, 11.45], [-4.43, -6.38, 13.66], [-2.22, -1.73, 13.66], [-2.22, -3.19, 15.88], [-4.43, -4.65, 15.88], [-4.43, -6.38, 18.09], [-2.22, -1.73, 18.09], [-2.22, -3.19, 20.31], [-4.43, -4.65, 20.31], [-4.42, -6.31, 22.57], [-2.17, -1.71, 22.49], [-2.16, -3.22, 24.64], [-4.47, -4.61, 24.84], [-4.54, -6.6, 27.03], [-2.1, -1.8, 26.96], [-6.65, -9.98, 7.57], [-4.43, 1.64, 6.78], [-4.43, 0.09, 9.12], [-6.65, -8.04, 9.29], [-6.65, -9.57, 11.45], [-4.43, 1.73, 11.45], [-4.43, 0.0, 13.66], [-6.65, -8.11, 13.66], [-6.65, -9.57, 15.88], [-4.43, 1.73, 15.88], [-4.43, 0.0, 18.09], [-6.65, -8.11, 18.09], [-6.65, -9.57, 20.31], [-4.43, 1.73, 20.31], [-4.41, -0.05, 22.47], [-6.63, -8.03, 22.43], [-6.77, -9.53, 24.54], [-4.4, 1.62, 24.67], [-2.85, 1.05, 27.01], [-7.22, -8.0, 26.72], [-11.08, -3.6, 7.57], [-4.43, -11.12, 6.78], [-4.43, -12.67, 9.12], [-11.08, -1.66, 9.29], [-11.08, -3.19, 11.45], [-4.43, -11.03, 11.45], [0.0, 0.0, 13.66], [-11.08, -1.73, 13.66], [-11.08, -3.19, 15.88], [-4.43, -11.03, 15.88], [0.0, 0.0, 18.09], [-11.08, -1.73, 18.09], [-11.08, -3.19, 20.31], [-4.43, -11.03, 20.31], [-4.4, -12.7, 22.59], [-11.13, -1.72, 22.51], [-11.0, -3.22, 24.67], [-4.44, -10.97, 24.88], [-12.02, -5.97, 27.24], [-10.71, -2.27, 27.22], [-5.42, -6.42, 38.36], [-6.36, -4.46, 35.56], [-2.28, -4.73, 32.66], [-4.42, -3.78, 28.18], [-5.79, -10.14, 38.36], [-6.73, -8.18, 35.56], [-2.6, -8.72, 32.69], [-4.88, -9.53, 28.19], [-1.72, -1.1, 38.36], [-2.67, 0.86, 35.56], [-12.19, -5.91, 32.65], [-1.06, 0.31, 29.6], [-2.09, -4.82, 38.36], [-3.04, -2.86, 35.56], [-7.77, 3.05, 32.43], [-9.78, 3.21, 29.55], [-11.32, -2.17, 38.36], [-3.41, -6.59, 35.56], [-8.42, -0.6, 32.17], [-2.57, -6.74, 29.75], [-11.69, -5.89, 38.36], [-3.78, -10.31, 35.56], [-8.54, -4.46, 32.52], [-10.81, -4.27, 29.78], [-7.63, 3.15, 38.36], [-8.58, 5.11, 35.56], [-8.89, -8.01, 32.67], [-10.93, -7.58, 29.89], [-8.0, -0.57, 38.36], [-8.95, 1.39, 35.56], [-4.97, 1.01, 32.32], [-7.17, 0.98, 29.13], [-8.37, -4.29, 38.36], [-9.31, -2.33, 35.56], [-5.46, -2.91, 31.97], [-7.95, -2.64, 29.21], [-8.74, -8.01, 38.36], [-9.68, -6.06, 35.56], [-5.47, -6.44, 32.65], [-6.96, -6.34, 29.65], [-4.68, 1.02, 38.36], [-5.62, 2.98, 35.56], [-6.0, -9.97, 32.05], [-8.43, -9.81, 29.32], [-5.05, -2.7, 38.36], [-5.99, -0.74, 35.56], [-2.1, -1.2, 32.52], [-4.21, -0.86, 29.46]], "largest_force_eV_per_A": 0.064}, "notes_on_the_results": {"warnings": ["The joined cell has rearranged, moving an atom of Cd in CdZnTe₂ by 1.9 Å and an atom of Pr in Pr by 2.4 Å, and another search could end elsewhere.", "The crystals have begun to react or mix, and the values include that. These atoms have lost at least half of their shortest bonds to their own crystal, and are bonded to the other: 1 Te of CdZnTe₂ (from Cd to Pr).", "Alone, the slab of Pr has rearranged, moving an atom of Pr by 1.6 Å, much as in the joined cell. Its bare levels are that slab's, and the work is measured against it.", "In the joined cell, through much of the slab of Pr, some distances between neighbours have changed by about 0.4 Å beyond any strain, so it may no longer have the structure that is named."]}, "run_times": ["structure search with the learned potential PET-MAD and D3 (148 atoms): 307 s on 16 vCPUs (AMD EPYC).", "r²SCAN+rVV10 potentials and edges of a bulk crystal in our DFT code (4 atoms): 5 s on 16 vCPUs (AMD EPYC).", "HSE06 band edges of a bulk crystal in our DFT code (4 atoms): 8 s on 16 vCPUs (AMD EPYC).", "r²SCAN+rVV10 relaxation of a slab in our DFT code, 6 runs (100 to 148 atoms): 106 to 3,631 s each on 16 vCPUs (Intel Xeon).", "r²SCAN+rVV10 single point of a slab in our DFT code, 2 runs (148 atoms): 514 to 600 s each on 60 vCPUs (AMD EPYC, Intel Xeon).", "r²SCAN+rVV10 single point of a slab in our DFT code, 2 runs (100 atoms): 529 to 535 s each on 16 vCPUs (Intel Xeon).", "r²SCAN+rVV10 relaxation of a slab in our DFT code, 2 runs (48 atoms): 520 to 2,399 s each on 16 vCPUs (Intel Xeon).", "r²SCAN+rVV10 single point of a slab in our DFT code (48 atoms): 325 s on 16 vCPUs (Intel Xeon)."]}